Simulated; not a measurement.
{"formula": "LaScTe3", "space_group": "Pnma", "property": "band gap", "method": {"name": "HSE06, without phonons or spin–orbit coupling, but for the values that name the coupling", "program": "dft", "known_error": "In our tests on 150 semiconductors to which it gave 1 to 4 eV, HSE06 missed the measured gap by 0.3 eV on average, and was up to about 1 eV too narrow in ionic ones."}, "notes": ["The change that spin–orbit coupling makes to the gap is from HSE06 made self-consistent with it.", "HSE06's band edges weren't searched for again with the coupling, so its gap with that may really be narrower.", "In our tests on 16 gaps under 4 eV, HSE06 with the coupling was 0.2 eV narrower than measured on average, and it can be 1 eV narrower in an ionic crystal."], "caution": "The crystal's structure or ground state is in some doubt; see the notes after the results.", "structure": {"cell": {"a": 8.122, "b": 10.736, "c": 7.233}, "sites": [["La", "4c", 0.1159, 0.25, 0.4497], ["Sc", "4a", 0, 0, 0], ["Te", "4c", 0.4699, 0.25, 0.6372], ["Te", "8d", 0.1805, 0.5607, 0.6647]], "relaxed_in": "r²SCAN+rVV10", "starting_structure": "a guess, made by putting other elements into another crystal's structure, and relaxing or resizing it with learned potentials"}, "values": {"band_gap_eV": 1.42, "gap_type": "direct", "valence_top_at": "Γ", "conduction_bottom_at": "Γ", "least_direct_gap_eV": 1.42, "band_gap_with_spin_orbit_eV": 1.13, "least_direct_gap_with_spin_orbit_eV": 1.13}, "ground_state": {"method": "r²SCAN+rVV10", "program": "dft", "energy_above_hull_meV_per_atom": 2, "band_gap_eV": 0.94, "band_gap_with_spin_orbit_eV": 0.7, "magnetic_order": "none"}, "notes_on_the_results": {"notes": ["The remaining notes are on the crystal's structure and ground state.", "Learned potentials relaxed some other structures of this formula and put them higher, and DFT didn't calculate them, so one may still be lower.", "The ground state's band edges weren't searched for again with spin–orbit coupling, so its gap with that may be too wide."]}, "run_times": {"this_property": ["HSE06 single point with band energies (20 atoms, 36 k-points, bands at 6 k-points): 47 s on 32 vCPUs (AMD EPYC).", "HSE06 single point (20 atoms, 8 k-points): 22 s on 16 vCPUs (AMD EPYC).", "HSE06+SOC single point (20 atoms, 8 k-points): 1.8 min on 32 vCPUs (AMD EPYC).", "Together these used 87 vCPU-minutes."]}}